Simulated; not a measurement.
{"material": "amorphous Al₅₉Sc₂₇Ti₉Si₅ oxide", "family": "silicate, aluminate and oxynitride glasses", "design": {"Al": 59, "Mg": 0, "Sr": 0, "La": 0, "Y": 0, "Sc": 27, "Ta": 0, "Ti": 9, "nitrogen": 0}, "nominal_atomic_percent": {"Al": 22.96, "Sc": 10.51, "Ti": 3.5, "Si": 1.95, "O": 61.09}, "method": "One small cell of this glass, which a learned potential quenched from the melt. r²SCAN in the DFT code relaxed the atoms without spin, in a cell whose volume the potential had set, and HSE06 was run on the result. A gap lies between a cell's highest filled and lowest empty levels at Γ, so tail and defect states count. The formation energy is from the elements' crystals and O₂ and N₂ molecules, with no correction. The quench is many orders of magnitude faster than any real melt's, and the glass has no hydrogen or pores, so a deposited film may be denser or lighter. This composition may crystallise or unmix when it is really melted.", "check_against_measurements": "None of these values has been checked against measurements.", "atoms_in_the_cell": {"Al": 18, "O": 49, "Sc": 8, "Si": 2, "Ti": 3}, "shows_crystalline_order": false, "formation_energy_ev_per_atom": -3.241, "r2scan_gap_ev": 3.085, "hse06_gap_ev": 4.395, "relaxation": {"converged": true, "steps": 11, "energy_change_ev": -0.179, "largest_force_left_ev_per_angstrom": 0.032}, "structure_from_the_learned_potential": {"cubic_cell_side_angstrom": 9.824, "positions_angstrom": {"Al": [[3.962, 6.069, 3.241], [6.117, 4.519, 1.507], [9.695, 8.418, 3.734], [8.218, 7.958, 6.094], [7.702, 0.447, 3.84], [2.839, 3.554, 8.465], [4.908, 7.925, 9.609], [2.852, 0.932, 6.899], [3.945, 7.178, 6.45], [5.564, 0.03, 6.079], [5.748, 2.264, 3.531], [5.037, 1.399, 8.845], [0.859, 0.696, 2.221], [2.618, 9.357, 9.691], [0.283, 3.01, 7.017], [7.608, 3.396, 8.466], [8.322, 0.432, 7.743], [4.164, 4.247, 5.654]], "O": [[7.13, 4.33, 7.039], [4.154, 1.564, 2.905], [3.878, 4.367, 7.346], [8.648, 7.235, 7.915], [9.514, 0.368, 3.646], [0.901, 8.432, 9.536], [3.962, 2.592, 9.483], [9.592, 9.328, 6.873], [4.278, 8.726, 5.631], [6.522, 7.508, 0.457], [8.235, 9.77, 9.455], [9.641, 4.082, 1.869], [9.196, 7.744, 2.143], [0.436, 2.479, 5.24], [2.371, 9.426, 7.89], [2.638, 0.979, 5.141], [1.669, 8.926, 2.922], [7.716, 2.298, 3.869], [8.628, 2.103, 7.399], [0.784, 4.663, 6.829], [4.945, 7.168, 7.964], [7.059, 9.373, 6.839], [5.51, 3.576, 4.739], [4.366, 4.725, 2.054], [6.767, 5.584, 2.845], [4.731, 7.706, 2.991], [7.802, 8.541, 4.336], [1.49, 2.27, 3.005], [6.339, 2.754, 1.835], [9.156, 4.629, 4.377], [4.626, 1.163, 7.121], [2.132, 0.843, 0.952], [2.181, 6.169, 3.19], [4.168, 5.955, 5.1], [3.258, 7.746, 0.51], [4.56, 9.683, 9.533], [2.178, 7.075, 6.718], [1.895, 3.987, 0.13], [7.011, 0.023, 2.181], [9.226, 1.597, 1.524], [0.284, 6.074, 0.301], [1.903, 2.296, 7.552], [9.814, 7.376, 5.181], [2.718, 3.699, 4.801], [7.019, 6.629, 5.938], [9.269, 3.724, 9.048], [6.753, 4.69, 9.634], [5.955, 0.701, 4.507], [6.693, 1.929, 9.075]], "Sc": [[7.2, 4.875, 5.002], [3.752, 9.456, 3.659], [6.788, 6.093, 7.951], [6.767, 7.604, 2.611], [1.525, 7.186, 1.579], [3.198, 2.716, 1.537], [1.108, 5.66, 5.23], [8.708, 7.778, 0.114]], "Si": [[0.314, 4.459, 0.363], [1.908, 2.331, 4.598]], "Ti": [[7.582, 1.216, 0.931], [9.327, 3.094, 3.393], [0.908, 8.101, 7.638]]}}, "structure_relaxed_by_dft": {"cubic_cell_side_angstrom": 9.824, "positions_angstrom": {"Al": [[3.957, 6.05, 3.234], [6.124, 4.503, 1.504], [9.68, 8.42, 3.743], [8.179, 7.924, 6.076], [7.725, 0.47, 3.837], [2.857, 3.565, 8.481], [4.906, 7.924, 9.613], [2.845, 0.95, 6.916], [3.956, 7.197, 6.447], [5.576, 0.059, 6.067], [5.735, 2.281, 3.517], [5.058, 1.402, 8.855], [0.865, 0.69, 2.233], [2.631, 9.348, 9.695], [0.27, 3.045, 7.055], [7.597, 3.389, 8.474], [8.31, 0.439, 7.744], [4.157, 4.247, 5.662]], "O": [[7.13, 4.327, 7.044], [4.146, 1.54, 2.918], [3.884, 4.365, 7.351], [8.62, 7.259, 7.902], [9.52, 0.367, 3.652], [0.872, 8.434, 9.495], [3.971, 2.591, 9.497], [9.642, 9.385, 6.889], [4.311, 8.738, 5.606], [6.508, 7.473, 0.48], [8.166, 9.697, 9.424], [9.604, 3.993, 1.845], [9.254, 7.765, 2.127], [0.438, 2.524, 5.246], [2.406, 9.425, 7.901], [2.623, 0.982, 5.158], [1.705, 8.939, 2.943], [7.763, 2.357, 3.862], [8.61, 2.105, 7.358], [0.743, 4.703, 6.821], [4.955, 7.176, 7.96], [7.077, 9.372, 6.8], [5.5, 3.588, 4.731], [4.367, 4.702, 2.06], [6.754, 5.599, 2.845], [4.706, 7.711, 2.985], [7.803, 8.535, 4.316], [1.496, 2.276, 3.014], [6.326, 2.74, 1.835], [9.142, 4.699, 4.396], [4.627, 1.175, 7.127], [2.144, 0.836, 0.954], [2.175, 6.17, 3.178], [4.153, 5.953, 5.104], [3.242, 7.735, 0.491], [4.576, 9.686, 9.541], [2.183, 7.11, 6.695], [1.896, 3.965, 0.142], [7.039, 0.019, 2.189], [9.247, 1.464, 1.415], [0.274, 6.033, 0.329], [1.905, 2.327, 7.552], [9.801, 7.395, 5.216], [2.711, 3.707, 4.821], [6.98, 6.6, 5.931], [9.292, 3.706, 9.01], [6.763, 4.673, 9.631], [6.01, 0.754, 4.518], [6.71, 1.914, 9.062]], "Sc": [[7.181, 4.852, 5.016], [3.698, 9.435, 3.646], [6.775, 6.074, 7.963], [6.733, 7.584, 2.619], [1.516, 7.148, 1.575], [3.193, 2.698, 1.532], [1.155, 5.718, 5.28], [8.704, 7.756, 0.109]], "Si": [[0.311, 4.418, 0.368], [1.91, 2.338, 4.609]], "Ti": [[7.598, 1.168, 0.917], [9.353, 3.179, 3.478], [0.9, 8.143, 7.632]]}}, "run_times": ["a learned potential's quench at 7 K/ps in LAMMPS, 4 melts to a run, 4 runs (401 atoms): 2,865 to 3,291 s each on 4 vCPUs (Intel Xeon).", "a learned potential's quench of 6 small cells in LAMMPS (80 atoms): 215 s on 4 vCPUs (Intel Xeon).", "r²SCAN relaxation, 6 runs (80 to 82 atoms): 29 to 76 s each on 16 vCPUs (AMD EPYC, Intel Xeon).", "r²SCAN single point, 6 runs (80 to 82 atoms): 7 to 15 s each on 16 vCPUs (AMD EPYC, Intel Xeon).", "HSE06 single point, 6 runs (80 to 82 atoms): 12 to 26 s each on 16 vCPUs (AMD EPYC)."]}